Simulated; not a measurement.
{"material": "R-3c Cr₂O₃(01-12) on P6₃mc GaN(11-20)", "family": "junctions of semiconductors and insulators", "design": {"substrate": "GaN", "film": "Cr2O3", "fit": 1}, "method": "One abrupt interface between two stoichiometric slabs in vacuum, at 0 K, with the film strained to the substrate. Indices are on the axes of each space group's standard setting. Each crystal was relaxed beforehand in r²SCAN+rVV10 in VASP. The learned potential PET-MAD ranked its faces and endings, and with D3 chose the arrangement, and but for magnetic metals and some other magnets set the film's thinning and inner displacements and each slab's far face, which DFT holds as they are. r²SCAN+rVV10 in our DFT code (PAW, 480 eV, dipole correction) relaxed up to 6 Å on each side of the interface, and the same atoms of each slab alone, for up to three pairs of endings. The values are those of the pair with the highest work of separation less the cost of its two cuts, which is the potential's less what the bare slabs gain in DFT. Band edges are those of the unstrained bulk crystals in HSE06, plus any spin–orbit shift from r²SCAN in VASP, lined up by the atoms' potentials in each slab's middle, and followed to the interface along any field there.", "check_against_measurements": {"summary": "The valence offsets were compared with published measurements on 103 pairs, whatever face was measured, and the conduction offsets on 40, many of them derived from measured gaps. They were 0.91 and 0.93 eV off (root mean square). Half of the valence offsets were within 0.38 eV, but 19 missed by over 1 eV, and the worst by 3.9 eV. Sorted afterwards, those with a face that is said to be made neutral by a partly filled plane, or with a warning of a field, did no better than predicting no change, and those with a gap of over 6 eV were about 1.2 eV off. The work and the dipole are unchecked. About a fifth of the library was added after this comparison: most of its magnets, ordered alloys and semimetals, every crystal of over 24 atoms, and those with Pr, Nd or a noble gas.", "properties": {"valence offset": {"bar": "missed, with a mean error in a change of 0.92 eV, against a bar of 0.35 and 1.76 for predicting no change", "least_change_taken_as_resolved": "0.95 eV"}, "conduction offset": {"bar": "missed, with a mean error in a change of 0.70 eV, against a bar of 0.35 and 1.42 for predicting no change", "least_change_taken_as_resolved": "0.95 eV"}}}, "known_limit": "Our DFT code often warns that a k-mesh, which is shifted off Γ, lacks the crystal's symmetry. For 107 bulk crystals with that warning, the HSE06 gaps were within 0.1 eV of VASP's. Its effect on the slabs is untested.", "warnings": ["HSE06 can miss a magnet's gap by over 1 eV. It makes those of iron(III)'s and chromium(III)'s oxides too wide, and those of manganese(II)'s compounds too narrow.", "Nothing tests how far the two crystals would react in time, or whether this interface could be grown. Other faces, endings or oxygen contents can give very different values."], "caution": "Some of these results are doubtful; see the notes after them.", "substrate": {"formula": "GaN", "space_group": "P6_3mc", "lattice_lengths_A": [3.182, 3.182, 5.183], "face": "(11-20)", "cells_in_the_ending": 1, "outer_planes_before_relaxing": "Ga₂N₂, Ga₂N₂ at 1.6 Å", "on_the_relaxed_bare_face": "each element's outermost atom lies at a depth of 0.0 Å for N and 0.2 Å for Ga", "hse06_gap_eV": 3.2, "r2scan_rvv10_gap_without_spin_orbit_coupling_eV": 2.32, "spin_orbit_coupling_included": true, "bare_ionisation_energy_eV": 6.63, "bare_electron_affinity_eV": 3.43}, "film": {"formula": "Cr2O3", "space_group": "R-3c", "lattice_lengths_A": [4.943, 4.943, 13.626], "face": "(01-12)", "cells_in_the_ending": 1, "outer_planes_before_relaxing": "O₂, Cr₂ at 0.4 Å, O₂ at 1.1 Å, Cr₂ at 1.8 Å", "on_the_relaxed_bare_face": "each element's outermost atom lies at a depth of 0.0 Å for O and 0.4 Å for Cr", "space_group_note": "The group is that without the spins. The cell was relaxed in a magnetic order of lower symmetry.", "note": "The lattice lengths are the unstrained crystal's, and the bare levels the strained film's.", "hse06_gap_eV": 4.54, "r2scan_rvv10_gap_without_spin_orbit_coupling_eV": 2.59, "spin_orbit_coupling_included": false, "bare_ionisation_energy_eV": 6.96, "bare_electron_affinity_eV": 2.42}, "fit": "1 cell of Cr₂O₃(01-12) on 1 of GaN(11-20), with [2-1-10] along [0001], in 28.6 Å² and 98 atoms; the film is strained by +4.9% and +2.8% in the plane and −4.7% along its normal", "values": {"valence_offset_eV": -0.51, "conduction_offset_eV": 0.83, "work_of_separation_J_per_m2": 2.93, "shortest_distance_across_A": 1.93, "interface_dipole_eV": -0.18, "alignment": "straddling (type I), with the lower conduction edge in GaN and the higher valence edge in GaN"}, "standard_errors": {}, "definitions": {"valence_offset_eV": "The film's valence edge less the substrate's.", "conduction_offset_eV": "The film's conduction edge less the substrate's.", "work_of_separation_J_per_m2": "The energy to part the interface into two relaxed slabs, with the film still strained.", "shortest_distance_across_A": "The shortest distance between an atom of the substrate and one of the film.", "interface_dipole_eV": "How far joining raises the film's levels against the substrate's, from where a common vacuum level puts them."}, "search": ["the learned potential PET-MAD, with D3's dispersion, relaxed 32 placings, and has a work of separation of 3.01 J/m² for this one", "GaN ends, before relaxing and in one cell of its face, in Ga₂N₂, Ga₂N₂ at 1.6 Å", "Cr₂O₃ ends, before relaxing and in one cell of its face, in O₂, Cr₂ at 0.4 Å, O₂ at 1.1 Å, Cr₂ at 1.8 Å", "the potential has no spin, and was given Ga in place of Cr"], "other_endings": [], "bonding": "shortest distance across 1.93 Å (O–Ga, the film's atom first); contacts within 1.17 times their covalent radii and 0.7 Å of both atoms' shortest: O–Ga 7.0 per nm² at 1.93–1.99 Å, Cr–N 7.0 per nm² at 2.03–2.04 Å", "magnetism": ["bulk Cr₂O₃ is antiferromagnetic, with 2.8 µB on Cr, which came lowest from 10 collinear starts in VASP's r²SCAN before it was relaxed, by 23 meV for each magnetic atom; longer and non-collinear orders weren't tried, and the real crystal's may differ", "in our DFT code's spheres, which differ from VASP's, its magnetic atoms nearest the interface have 2.4 µB on Cr, against 2.4 µB on Cr at the bare face; inside the slab they have 2.2 to 2.3 µB on Cr", "Cr₂O₃'s cells are counted as magnetic ones, and its slab's moments needn't cancel", "with spins started as in the bulk, the joined cell has 0.0 µB, and its parts 0.0"], "moments_of_the_structures_atoms_bohr_magnetons": [0.0, -0.0, -0.0, -0.0, 0.0, -0.0, -0.0, -0.0, -0.0, 0.0, -0.0, -0.0, 0.0, -0.0, -0.0, -0.0, 0.0, 0.0, 0.0, 0.0, 0.0, 0.0, -0.0, -0.0, -0.0, -0.0, -0.0, 0.0, 0.0, 0.0, -0.0, -0.0, -0.0, -0.0, -0.0, 0.0, 0.0, 0.0, -0.0, -0.0, 0.0, 0.0, 0.0, 0.01, 0.01, 0.0, -0.0, -0.01, 0.01, 0.01, -2.32, -2.33, -0.01, -0.01, 2.28, 2.28, -0.01, -0.01, 0.02, 0.02, -2.28, -2.28, 0.01, 0.01, 2.27, 2.27, -0.02, -0.02, 0.02, 0.02, -2.24, -2.24, -0.0, 0.0, 2.24, 2.24, -0.02, -0.02, 0.02, 0.02, -2.34, -2.34, -0.0, -0.0, 2.37, 2.37, -0.02, -0.02, 0.01, 0.02, -2.35, -2.37, 0.01, -0.0, 2.43, 2.42, -0.02, -0.01], "structure": {"cell_A": [[5.183, 0.0, 0.0], [0.0, 5.512, 0.0], [0.0, 0.0, 50.4]], "symbols": "Ga Ga N N Ga Ga N N Ga Ga N N Ga Ga N N Ga Ga N N Ga Ga N N Ga Ga N N Ga Ga N N Ga Ga N N Ga Ga N N Ga Ga N N Ga Ga N N O O Cr Cr O O Cr Cr O O O O Cr Cr O O Cr Cr O O O O Cr Cr O O Cr Cr O O O O Cr Cr O O Cr Cr O O O O Cr Cr O O Cr Cr O O", "substrate_atoms": 48, "positions_from_the_learned_potential_A": [[5.06, 0.73, 7.92], [2.46, 4.78, 7.92], [3.25, 0.93, 7.69], [0.66, 4.57, 7.69], [5.18, 3.65, 9.24], [2.59, 1.86, 9.24], [3.23, 3.68, 9.28], [0.64, 1.84, 9.28], [5.18, 0.91, 10.9], [2.59, 4.6, 10.9], [3.22, 0.93, 10.87], [0.63, 4.58, 10.87], [5.18, 3.67, 12.46], [2.59, 1.84, 12.46], [3.23, 3.67, 12.46], [0.64, 1.84, 12.46], [5.18, 0.92, 14.06], [2.59, 4.59, 14.06], [3.23, 0.92, 14.06], [0.64, 4.59, 14.06], [5.18, 3.67, 15.65], [2.59, 1.84, 15.65], [3.23, 3.67, 15.65], [0.64, 1.84, 15.65], [5.18, 0.92, 17.24], [2.59, 4.59, 17.24], [3.23, 0.92, 17.24], [0.64, 4.59, 17.24], [5.18, 3.67, 18.83], [2.59, 1.84, 18.83], [3.23, 3.67, 18.83], [0.64, 1.84, 18.83], [0.0, 0.92, 20.42], [2.59, 4.6, 20.41], [3.23, 0.92, 20.41], [0.64, 4.59, 20.41], [5.18, 3.67, 21.99], [2.6, 1.85, 21.99], [3.23, 3.68, 21.99], [0.64, 1.83, 22.01], [0.02, 0.9, 23.61], [2.57, 4.62, 23.57], [3.26, 0.91, 23.56], [0.63, 4.58, 23.59], [5.13, 3.61, 25.12], [2.65, 1.87, 25.11], [3.17, 3.69, 25.1], [0.73, 1.8, 25.17], [4.86, 4.61, 42.7], [3.74, 1.86, 42.71], [3.27, 0.02, 42.27], [0.14, 2.78, 42.27], [2.06, 4.14, 41.77], [1.36, 1.39, 41.77], [0.52, 5.3, 41.01], [2.9, 2.55, 41.01], [3.86, 0.5, 40.53], [4.74, 3.26, 40.53], [2.18, 2.39, 39.25], [1.24, 5.14, 39.25], [0.38, 3.1, 38.84], [3.04, 0.34, 38.84], [4.54, 1.58, 38.15], [4.06, 4.33, 38.15], [2.98, 2.95, 37.5], [0.43, 0.19, 37.5], [1.19, 3.57, 37.09], [2.23, 0.81, 37.09], [4.82, 0.0, 35.75], [3.78, 2.76, 35.75], [3.02, 0.62, 35.35], [0.39, 3.38, 35.35], [1.95, 4.75, 34.7], [1.47, 1.99, 34.7], [0.39, 0.61, 34.04], [3.02, 3.36, 34.04], [3.78, 1.23, 33.64], [4.82, 3.98, 33.64], [2.23, 3.17, 32.3], [1.19, 0.42, 32.3], [0.43, 3.79, 31.89], [2.99, 1.04, 31.9], [4.57, 2.35, 31.18], [4.03, 5.09, 31.19], [3.02, 3.59, 30.52], [0.4, 0.84, 30.52], [1.22, 4.35, 30.17], [2.21, 1.6, 30.17], [4.81, 0.68, 28.79], [3.79, 3.44, 28.75], [2.98, 1.43, 28.44], [0.43, 4.15, 28.46], [1.97, 5.45, 27.69], [1.45, 2.69, 27.71], [0.34, 1.11, 26.97], [3.01, 4.02, 27.03], [3.68, 1.69, 26.69], [4.95, 4.66, 26.69]], "relaxed_positions_A": [[5.06, 0.73, 7.92], [2.46, 4.78, 7.92], [3.25, 0.93, 7.69], [0.66, 4.57, 7.69], [5.18, 3.65, 9.24], [2.59, 1.86, 9.24], [3.23, 3.68, 9.28], [0.64, 1.84, 9.28], [5.18, 0.91, 10.9], [2.59, 4.6, 10.9], [3.22, 0.93, 10.87], [0.63, 4.58, 10.87], [5.18, 3.67, 12.46], [2.59, 1.84, 12.46], [3.23, 3.67, 12.46], [0.64, 1.84, 12.46], [5.18, 0.92, 14.06], [2.59, 4.59, 14.06], [3.23, 0.92, 14.06], [0.64, 4.59, 14.06], [5.18, 3.67, 15.65], [2.59, 1.84, 15.65], [3.23, 3.67, 15.65], [0.64, 1.84, 15.65], [5.18, 0.92, 17.24], [2.59, 4.59, 17.24], [3.23, 0.92, 17.24], [0.64, 4.59, 17.24], [5.18, 3.67, 18.83], [2.59, 1.84, 18.83], [3.23, 3.67, 18.83], [0.64, 1.84, 18.83], [0.0, 0.92, 20.42], [2.59, 4.6, 20.41], [3.23, 0.92, 20.42], [0.64, 4.6, 20.42], [5.17, 3.68, 22.0], [2.59, 1.86, 22.0], [3.22, 3.69, 21.99], [0.64, 1.84, 22.02], [0.02, 0.92, 23.63], [2.56, 4.63, 23.57], [3.26, 0.92, 23.58], [0.62, 4.6, 23.59], [5.11, 3.62, 25.11], [2.62, 1.9, 25.09], [3.16, 3.7, 25.08], [0.72, 1.82, 25.2], [4.87, 4.58, 42.85], [3.74, 1.82, 42.85], [3.28, -0.02, 42.41], [0.15, 2.74, 42.41], [2.06, 4.11, 41.92], [1.37, 1.35, 41.92], [0.52, 5.27, 41.16], [2.9, 2.51, 41.16], [3.87, 0.46, 40.67], [4.74, 3.22, 40.67], [2.19, 2.35, 39.39], [1.24, 5.11, 39.39], [0.38, 3.06, 38.99], [3.04, 0.31, 38.99], [4.55, 1.54, 38.29], [4.06, 4.3, 38.29], [2.99, 2.91, 37.64], [0.44, 0.16, 37.64], [1.2, 3.53, 37.24], [2.23, 0.78, 37.24], [4.82, -0.04, 35.9], [3.79, 2.72, 35.9], [3.03, 0.58, 35.49], [0.4, 3.34, 35.49], [1.95, 4.71, 34.84], [1.47, 1.96, 34.84], [0.4, 0.57, 34.19], [3.03, 3.33, 34.19], [3.79, 1.19, 33.78], [4.82, 3.95, 33.78], [2.23, 3.14, 32.45], [1.2, 0.38, 32.45], [0.44, 3.75, 32.04], [2.99, 1.0, 32.04], [4.57, 2.23, 31.35], [4.05, 4.99, 31.35], [3.03, 3.41, 30.67], [0.41, 0.65, 30.67], [1.25, 4.3, 30.28], [2.18, 1.54, 30.29], [4.79, 0.58, 28.88], [3.84, 3.36, 28.89], [2.98, 1.49, 28.51], [0.46, 4.28, 28.49], [1.99, 5.44, 27.73], [1.46, 2.69, 27.78], [0.35, 1.09, 27.07], [3.07, 3.83, 27.11], [3.72, 1.85, 26.75], [4.89, 4.68, 26.72]], "largest_force_eV_per_A": 0.027}, "notes_on_the_results": {"warnings": ["In the joined cell, through much of the slab of Cr₂O₃, some distances between neighbours have changed by about 0.3 Å beyond any strain, so it may no longer have the structure that is named."]}, "run_times": ["structure search with the learned potential PET-MAD and D3 (98 atoms): 259 s on 16 vCPUs (AMD EPYC).", "r²SCAN+rVV10 potentials and edges of a bulk crystal in our DFT code, 2 runs (4 to 10 atoms): 6 to 21 s each on 16 vCPUs (AMD EPYC, Intel Xeon).", "HSE06 band edges of a bulk crystal in our DFT code, 2 runs (4 to 10 atoms): 9 to 43 s each on 16 vCPUs (Intel Xeon).", "r²SCAN+rVV10 relaxation of a slab in our DFT code, 3 runs (48 to 98 atoms): 73 to 1,393 s each on 16 vCPUs (AMD EPYC, Intel Xeon).", "r²SCAN+rVV10 single point of a slab in our DFT code, 3 runs (48 to 98 atoms): 17 to 208 s each on 16 vCPUs (AMD EPYC)."]}